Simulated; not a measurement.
{"formula": "Ra2SnTe2S2", "space_group": "P2_1/m", "property": "Bader charges", "method": {"name": "r²SCAN+rVV10, with Bader's analysis of the density", "program": "our DFT code", "known_error": "In our tests on over 100 crystals, our DFT code's and VASP's mean charges of an element differed by 0.01 e in the median, and by about 0.3 e at most, in perchlorates, where our DFT code's match a calculation with all the electrons."}, "notes": ["A Bader charge is not an oxidation state: in a salt it's usually smaller, and in an alloy it also counts how the atoms share the space.", "Our own script averages the atoms' charges, and gives any maximum of the density on a bond between two like atoms of a non-metal or metalloid to those atoms.", "The values leave out spin–orbit coupling.", "The remaining notes are on the crystal's structure and ground state.", "Nearly all the compounds of Ra from which the hull is built are copies of like elements' compounds, so a missing competing phase is likelier than usual.", "The gap in r²SCAN+rVV10 is typically 20 to 30% too narrow, by our tests.", "With spin–orbit coupling a gap in r²SCAN+rVV10 is usually too narrow, so it needn't be nearer the real one than the gap without."], "structure": {"cell": {"a": 7.672, "b": 7.25, "c": 9.325, "beta": 107.74}, "sites": [["Ra", "2e", 0.2136, 0.25, 0.0564], ["Ra", "2e", 0.2041, 0.25, 0.549], ["Sn", "2e", 0.771, 0.25, 0.1911], ["Te", "2e", 0.6097, 0.25, 0.4133], ["Te", "2e", 0.6, 0.25, 0.8897], ["S", "4f", 0.0129, 0.4982, 0.7548]], "relaxed_in": "r²SCAN+rVV10", "starting_structure": "a guess, made by putting other elements into a known structure and scaling its cell"}, "values": {"mean_charges_e": {"Ra": 1.51, "Sn": 1.11, "Te": -0.9, "S": -1.17}, "mean_basin_volumes_Å3": {"Ra": 31.9, "Sn": 20.6, "Te": 49.4, "S": 31.9}}, "ground_state": {"method": "r²SCAN+rVV10", "program": "our DFT code", "energy_above_hull_meV_per_atom": 0, "magnetic_order": "none"}, "run_times": {"this_property": ["Our DFT code, r²SCAN+rVV10 single point with Bader charges (14 atoms, 90 k-points): 29 s on 16 vCPUs (Intel Xeon)."]}}